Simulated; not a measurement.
{"interface": "coincidence interface of RuAl(110) with Ti(0001)", "series": ["Clean interfaces of RuAl(110) with liners and caps", "Clean interfaces of conductors with Ti(0001)"], "method": "Plane-wave PAW r²SCAN in our DFT code, at 0 K, with a smooth cutoff centred on 450 eV. The cell is a superlattice of 192 atoms and 126 Å², with no vacuum. The wire, RuAl, has its own lattice, and its partner is strained to fit. The atoms and the period were relaxed with 3×2 k-points in the plane and 0.25 eV of Gaussian smearing. The works are from single points with 4×3 k-points and 0.2 eV, extrapolated to no smearing, each with a search for lower electronic states, magnetic ones included. The superlattice's k-points are staggered along z on purpose, for which our DFT code can warn of an asymmetric mesh. A parted cell has 13 Å of vacuum and a dipole correction, and was shaken and relaxed, with the atoms at the superlattice's second interface held. No reconstruction of a bare face was searched for. r²SCAN+rVV10, PBEsol and RPBE are single points on those structures, scaled to their own volumes of RuAl.", "search": "The learned potentials PET-MAD-XS and PET-MAD proposed forms of a slab, in three independent searches. They made 50 relaxations and 124 short anneals, over translations of one crystal and over the number of RuAl formula units at the interface. DFT's low forms then had 4 anneals of 20 ps on another learned potential. The orientation and the partner's termination were chosen, and not searched. The interface was kept sharp, so mixing and reaction weren't tried. The wire's termination was chosen too, and it kept its formula, though a real interface may be richer in one of its elements. r²SCAN relaxed 3 of the forms. The lowest (on the finer mesh, where several were close), or a more symmetric one within 0.03 eV of it, was closed into the superlattice, whose second interface is as cut. That was relaxed again when shaken. Nothing there was over 0.05 eV lower.", "known_errors": "On the same structures of nine interfaces with small repeats and no magnetic metal, two of them with compound wires, VASP's r²SCAN (with rVV10 for one), on other k-points, gave works of separation within 0.05 J/m², and within 1.4%, of our DFT code's. In 12 interfaces with elemental wires that were drawn at random, and in five on SiO2, further anneals of twice the length, from another seed, found no form over 0.05 eV lower. No conductor's thickness was tested. A real liner is often amorphous, off its formula, oxidised or mixed with the wire, and a small cell has no widely spaced misfit dislocations.", "lab_check": "This sort missed its lab check, of works of adhesion. Differences between pairs were off by 1.35 J/m², or 143% of their measured size. Ours was the weakest of the one to three interfaces that we calculated for a pair. Those are at 0 K, and their bare faces can be far more reactive than real ones, while most measurements were made hot.", "doubts": ["The partner is strained by up to 4.2%, which a thick film wouldn't be.", "Some of these results are doubtful; see the notes after them."], "works": {"about": "The work of adhesion parts the two materials, and leaves a perfect face of RuAl. It's also the work of separation. The last work parts the wire itself, and leaves its 20 nearest atoms in the cell on the partner, in the nearest minimum.", "work_of_adhesion_J_m2": {"r²SCAN": 4.82, "r²SCAN+rVV10": 5.32, "PBEsol": 5.01, "RPBE": 4.19}, "work_of_parting_within_the_wire_J_m2": {"r²SCAN": 4.22, "r²SCAN+rVV10": 4.75, "PBEsol": 4.37, "RPBE": 3.54}, "weaker_cut_by_the_works_of_separation_and_of_parting": {"within the wire": ["r²SCAN", "r²SCAN+rVV10", "PBEsol", "RPBE"]}}, "r²SCAN": {"surface_cells_of_wire_and_partner": [10, 18], "angle_between_their_shortest_lattice_vectors_deg": 5.3, "wire_strain_percent": 0, "partner_principal_strains_percent": [-2.2, -4.2], "wire_thickness_A": 12.8, "partner_thickness_A": 9.5, "wire_atoms_in_a_full_layer": 20, "wire_atoms_added_at_the_interface": 0, "wires_outer_layers": [{"atoms": 20, "spacing_from_the_partners_first_layer_A": 2.24}], "pairs_across_the_interface": {"Al-Ti": {"shortest_A": 2.73, "within_3.37_A": {"pairs_per_nm2": 25.4, "mean_A": 2.95}}, "Ru-Ti": {"shortest_A": 2.46, "within_3.67_A": {"pairs_per_nm2": 31.8, "mean_A": 2.91}}}, "layers": {"the wire's first layer": {"Al": {"atoms": 10, "range_of_heights_A": 0.1}, "Ru": {"atoms": 10, "range_of_heights_A": 0.15}}, "the partner's first layer": {"Ti": {"atoms": 18, "range_of_heights_A": 0.31}}, "the wire's middle": {"Al": {"atoms": 20}, "Ru": {"atoms": 20}}, "the partner's middle": {"Ti": {"atoms": 36}}}, "work_functions_of_the_bare_faces_eV": {"wire": 4.78, "partner, as strained": 4.09}, "sum_of_the_sizes_of_the_atoms_moments_muB": {"joined": 0.0, "parted between the materials": 34.7, "parted within the wire": 3.7}, "with_more_or_fewer_of_the_wires_atoms": {"about": "These are on the relaxations' mesh, with atoms taken from or given to bulk RuAl. The search's slabs have only about 8 Å of the wire, with a free face, and could slide and rebuild.", "lowest_slab_found_by_atoms_added_eV": {"0": 0.0}}}, "structure": {"about": "The superlattice's repeat, relaxed in r²SCAN, in Å. The interface is at z = 11.12, with the wire below it, and x is the wire's [001].", "cell": [[8.948, 4.218, 0.0], [-2.983, 12.655, 0.0], [-0.149, -0.954, 22.234]], "atoms": ["Al 7.493 8.517 1.489", "Al 4.506 8.514 1.492", "Al 4.481 12.723 1.492", "Al -1.484 8.507 1.495", "Al 1.511 8.511 1.502", "Ru 3.005 2.183 1.505", "Al 1.524 4.297 1.510", "Al 1.502 12.725 1.514", "Ru 2.989 14.828 1.515", "Ru 0.037 2.193 1.522", "Ru 5.988 10.618 1.533", "Al 4.505 4.290 1.535", "Al -1.480 12.730 1.537", "Ru 0.025 6.403 1.540", "Ru 5.961 14.828 1.541", "Al 7.478 4.291 1.543", "Ru 6.011 6.409 1.548", "Ru 3.000 10.617 1.553", "Ru 3.023 6.404 1.561", "Ru -0.001 10.615 1.563", "Ru 5.995 8.516 3.609", "Ru 3.007 8.512 3.612", "Ru 5.979 12.723 3.612", "Ru 0.016 8.507 3.613", "Ru 0.030 4.296 3.615", "Ru 2.999 12.723 3.617", "Ru 0.016 12.724 3.625", "Ru 3.009 4.294 3.626", "Ru 0.017 0.072 3.631", "Ru 5.988 4.291 3.632", "Al 4.491 2.181 3.646", "Al 1.519 2.183 3.647", "Al 4.484 14.833 3.659", "Al 7.491 6.404 3.660", "Al -1.467 6.401 3.666", "Al 1.516 6.404 3.669", "Al 4.496 10.617 3.669", "Al 4.508 6.405 3.671", "Al -1.485 10.614 3.673", "Al 1.505 10.615 3.675", "Al 4.501 8.513 5.711", "Al 7.494 8.514 5.711", "Al 4.491 12.725 5.715", "Al 1.500 12.724 5.716", "Al 1.512 8.511 5.717", "Al -1.473 8.508 5.719", "Al 1.526 4.295 5.724", "Al -1.482 12.725 5.728", "Al 4.502 4.293 5.738", "Al 7.474 4.291 5.740", "Ru 3.004 2.183 5.753", "Ru 0.026 2.184 5.755", "Ru 3.000 14.835 5.758", "Ru 5.993 6.405 5.762", "Ru 3.010 6.406 5.769", "Ru 5.979 14.833 5.769", "Ru 5.991 10.620 5.772", "Ru 0.029 6.406 5.774", "Ru 3.000 10.616 5.774", "Ru 0.013 10.613 5.776", "Ru 6.007 8.513 7.821", "Ru 2.983 12.724 7.824", "Ru 3.006 8.511 7.837", "Ru 0.048 4.300 7.840", "Ru -0.002 12.719 7.841", "Ru 5.981 12.725 7.841", "Al 1.515 2.183 7.843", "Al 4.487 2.184 7.848", "Al 7.490 6.399 7.852", "Ru 0.021 8.510 7.854", "Ru 3.022 4.302 7.867", "Ru 0.008 0.063 7.868", "Al 4.485 14.833 7.871", "Al 4.506 6.404 7.876", "Ru 5.989 4.293 7.881", "Al 4.495 10.617 7.884", "Al -1.457 6.402 7.888", "Al -1.484 10.612 7.894", "Al 1.501 10.614 7.895", "Al 1.528 6.406 7.895", "Al 4.553 8.500 9.819", "Al 4.433 12.720 9.824", "Al 7.540 8.491 9.827", "Al 1.454 12.735 9.831", "Al -1.492 8.495 9.865", "Al 1.528 8.502 9.868", "Al -1.515 12.722 9.876", "Al 1.564 4.292 9.876", "Al 4.510 4.301 9.920", "Al 7.467 4.281 9.921", "Ru 2.988 2.179 10.053", "Ru 0.039 2.191 10.056", "Ru 2.967 14.811 10.076", "Ru 6.027 6.432 10.084", "Ru 5.952 14.788 10.147", "Ru 3.043 6.445 10.153", "Ru 5.993 10.592 10.161", "Ru 2.992 10.615 10.169", "Ru 0.039 6.384 10.189", "Ru 0.000 10.618 10.202", "Ti 1.510 2.200 12.076", "Ti 4.401 2.035 12.079", "Ti 7.573 6.578 12.095", "Ti 4.291 14.487 12.134", "Ti 4.715 6.765 12.170", "Ti 6.372 9.169 12.209", "Ti 2.637 12.131 12.217", "Ti 3.631 9.416 12.225", "Ti 5.401 11.869 12.233", "Ti -0.154 12.356 12.265", "Ti -1.836 10.029 12.273", "Ti 0.225 4.736 12.274", "Ti 0.929 9.759 12.308", "Ti 1.923 7.015 12.320", "Ti -0.818 7.303 12.324", "Ti -0.041 -0.107 12.349", "Ti 3.095 4.512 12.362", "Ti 5.999 4.298 12.382", "Ti 2.742 13.720 14.500", "Ti 2.889 1.303 14.507", "Ti 0.050 1.526 14.528", "Ti 5.552 13.460 14.532", "Ti 3.883 11.085 14.552", "Ti 6.179 5.950 14.561", "Ti -1.143 4.040 14.580", "Ti 5.006 8.469 14.584", "Ti 6.677 10.827 14.587", "Ti -0.586 8.965 14.594", "Ti 1.094 11.356 14.607", "Ti 1.679 3.817 14.616", "Ti 3.371 6.152 14.617", "Ti 2.213 8.706 14.623", "Ti -1.696 11.595 14.631", "Ti 7.393 3.374 14.637", "Ti 4.529 3.596 14.643", "Ti 0.553 6.362 14.643", "Ti 5.332 11.852 16.974", "Ti 4.334 1.960 16.975", "Ti 1.470 2.183 16.986", "Ti 7.586 6.617 16.989", "Ti 4.205 14.396 16.999", "Ti 3.680 9.510 17.001", "Ti 2.518 12.057 17.012", "Ti 6.475 9.255 17.017", "Ti -0.787 7.392 17.022", "Ti 4.799 6.864 17.023", "Ti -1.917 9.952 17.035", "Ti 0.885 9.743 17.040", "Ti -0.291 12.258 17.066", "Ti 2.009 7.133 17.069", "Ti 0.338 4.762 17.078", "Ti -0.130 -0.188 17.096", "Ti 5.978 4.256 17.115", "Ti 3.146 4.497 17.118", "Ti 2.856 1.254 19.240", "Ti 2.778 13.701 19.250", "Ti 6.720 10.925 19.283", "Ti -0.050 1.439 19.283", "Ti 3.974 11.203 19.319", "Ti 4.975 8.470 19.323", "Ti -1.220 3.969 19.327", "Ti 5.659 13.474 19.330", "Ti 6.041 5.853 19.366", "Ti 0.498 6.358 19.377", "Ti 2.273 8.807 19.404", "Ti -0.477 9.043 19.405", "Ti 3.259 6.085 19.406", "Ti 1.592 3.727 19.467", "Ti 1.170 11.446 19.471", "Ti -1.696 11.624 19.530", "Ti 4.458 3.516 19.536", "Ti 7.348 3.346 19.546", "Ru 5.856 7.551 21.419", "Ru 5.816 11.782 21.430", "Ru -0.136 7.584 21.454", "Ru 2.866 7.565 21.456", "Ru -0.094 3.385 21.458", "Ru 2.815 11.728 21.479", "Ru 2.894 3.369 21.535", "Ru -0.166 11.747 21.544", "Ru -0.139 -0.886 21.566", "Ru 5.859 3.344 21.566", "Al 4.337 1.221 21.696", "Al 1.380 1.241 21.705", "Al 4.301 13.880 21.736", "Al -1.605 5.460 21.748", "Al 7.379 5.450 21.752", "Al 4.324 9.673 21.759", "Al -1.681 9.682 21.786", "Al 1.424 5.458 21.792", "Al 4.407 5.440 21.793", "Al 1.304 9.677 21.804"]}, "notes_on_the_results": {"doubts": ["For the parted cell our DFT code warned of lost_moment (in PBEsol) and unconfirmed_state (in PBEsol and RPBE)."]}, "run_times": ["search for the interface's forms with the learned potentials PET-MAD-XS and PET-MAD, 3 runs (152 atoms): 500 to 1,168 s each on 16 vCPUs (AMD EPYC, Intel Xeon).", "r²SCAN relaxation of a bulk crystal, in our DFT code, 2 runs (2 atoms): 6 to 9 s each on 8 vCPUs (AMD EPYC).", "r²SCAN relaxation, in our DFT code, 2 runs (152 atoms): 281 to 424 s each on 16 vCPUs (AMD EPYC).", "anneals by molecular dynamics, and relaxations with a learned potential, and not DFT (152 atoms): 430 s on one shared H100.", "r²SCAN relaxation, in our DFT code, 7 runs (152 to 192 atoms): 11 to 41 s each on one H200.", "search for the second interface's translation with the learned potential PET-MAD (192 atoms): 220 s on 8 vCPUs (AMD EPYC).", "r²SCAN single point, in our DFT code, 4 runs (192 atoms): 53 to 320 s each on one H200.", "r²SCAN+rVV10 relaxation of a bulk crystal, in our DFT code (2 atoms): 8 s on 8 vCPUs (AMD EPYC).", "r²SCAN+rVV10 single point, in our DFT code, 3 runs (192 atoms): 54 to 191 s each on one H200.", "PBEsol relaxation of a bulk crystal, in our DFT code (2 atoms): 7 s on 8 vCPUs (AMD EPYC).", "PBEsol single point, in our DFT code, 3 runs (192 atoms): 29 to 107 s each on one H200.", "RPBE relaxation of a bulk crystal, in our DFT code (2 atoms): 7 s on 8 vCPUs (AMD EPYC).", "RPBE single point, in our DFT code, 3 runs (192 atoms): 31 to 90 s each on one H200."]}